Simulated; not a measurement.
{"material": "amorphous Si₄₁Ta₃₆Mg₂₃ oxynitride with 7% N", "family": "silicate, aluminate and oxynitride glasses", "design": {"Al": 0, "Mg": 23, "Sr": 0, "La": 0, "Y": 0, "Sc": 0, "Ta": 36, "Ti": 0, "nitrogen": 7}, "nominal_atomic_percent": {"Si": 14.22, "Ta": 12.48, "Mg": 7.97, "O": 60.75, "N": 4.57}, "method": "One small cell of this glass, which a learned potential quenched from the melt. r²SCAN in the DFT code relaxed the atoms without spin, in a cell whose volume the potential had set, and HSE06 was run on the result. A gap lies between a cell's highest filled and lowest empty levels at Γ, so tail and defect states count. The formation energy is from the elements' crystals and O₂ and N₂ molecules, with no correction. The quench is many orders of magnitude faster than any real melt's, and the glass has no hydrogen or pores, so a deposited film may be denser or lighter. This composition may crystallise, unmix or lose nitrogen when it is really melted.", "check_against_measurements": "None of these values has been checked against measurements.", "atoms_in_the_cell": {"Mg": 6, "N": 4, "O": 49, "Si": 12, "Ta": 10}, "shows_crystalline_order": false, "formation_energy_ev_per_atom": -2.775, "r2scan_gap_ev": 3.426, "hse06_gap_ev": 4.377, "relaxation": {"converged": true, "steps": 13, "energy_change_ev": -0.353, "largest_force_left_ev_per_angstrom": 0.06}, "structure_from_the_learned_potential": {"cubic_cell_side_angstrom": 10.432, "positions_angstrom": {"Mg": [[6.958, 3.074, 5.921], [4.18, 2.667, 9.301], [2.055, 5.856, 4.544], [1.526, 0.578, 8.308], [1.749, 5.089, 7.695], [7.276, 5.082, 2.744]], "N": [[10.123, 7.838, 10.036], [4.355, 2.646, 1.066], [4.666, 7.491, 1.474], [9.738, 9.498, 5.398]], "O": [[2.172, 8.632, 1.229], [9.414, 2.006, 8.908], [0.618, 5.283, 9.852], [5.254, 6.583, 9.251], [5.479, 9.645, 7.952], [6.581, 5.728, 1.071], [3.356, 1.426, 5.688], [0.791, 1.918, 6.94], [5.968, 6.423, 3.843], [3.0, 6.628, 7.585], [3.521, 7.411, 4.013], [2.501, 3.761, 9.055], [8.657, 5.743, 9.007], [8.473, 0.003, 10.377], [3.741, 8.672, 9.607], [7.675, 5.113, 6.336], [5.422, 2.439, 7.515], [4.097, 5.066, 2.912], [0.669, 2.817, 0.429], [8.419, 0.763, 3.886], [9.333, 5.983, 1.348], [5.933, 0.906, 10.141], [0.72, 0.202, 10.082], [2.791, 2.957, 3.402], [8.476, 6.412, 3.779], [10.243, 0.247, 1.899], [8.557, 2.302, 1.652], [8.616, 7.262, 6.744], [6.194, 0.852, 5.646], [8.543, 1.898, 6.38], [10.098, 8.318, 2.591], [0.167, 6.21, 7.225], [2.432, 4.505, 1.195], [6.302, 1.129, 2.365], [6.736, 8.299, 10.303], [5.662, 7.086, 6.587], [4.252, 10.245, 1.343], [3.689, 9.133, 6.2], [1.922, 9.693, 4.097], [0.551, 1.597, 4.267], [7.253, 3.251, 3.791], [9.717, 4.049, 7.294], [0.927, 9.271, 7.727], [3.409, 1.014, 8.402], [7.173, 8.776, 5.08], [0.636, 5.908, 3.36], [2.045, 4.288, 5.772], [1.562, 7.624, 5.515], [7.975, 10.008, 7.682]], "Si": [[1.571, 4.067, 10.356], [4.59, 6.631, 2.964], [9.73, 2.453, 7.368], [9.802, 6.663, 2.817], [3.737, 8.791, 0.798], [5.87, 6.909, 0.304], [5.17, 1.173, 1.189], [8.994, 5.57, 7.381], [9.724, 6.22, 10.175], [7.622, 1.89, 2.95], [3.518, 3.703, 2.104], [2.781, 8.595, 4.964]], "Ta": [[4.667, 0.792, 6.981], [0.413, 9.068, 0.745], [7.118, 6.91, 5.414], [0.07, 8.126, 6.667], [7.934, 10.401, 5.785], [4.374, 7.722, 7.965], [9.722, 1.514, 0.318], [6.986, 9.903, 9.358], [1.992, 2.539, 5.081], [0.08, 10.25, 3.795]]}}, "structure_relaxed_by_dft": {"cubic_cell_side_angstrom": 10.432, "positions_angstrom": {"Mg": [[7.3, 3.187, 5.684], [4.051, 2.65, 9.368], [2.061, 5.821, 4.448], [1.46, 0.521, 8.296], [1.713, 5.085, 7.674], [7.424, 5.151, 2.615]], "N": [[10.094, 7.804, 10.124], [4.299, 2.601, 1.084], [4.682, 7.473, 1.441], [9.73, 9.515, 5.374]], "O": [[2.17, 8.521, 1.228], [9.548, 1.943, 8.873], [0.55, 5.282, 9.894], [5.202, 6.528, 9.229], [5.496, 9.684, 7.951], [6.545, 5.673, 1.005], [3.445, 1.533, 5.714], [0.9, 1.969, 6.92], [5.98, 6.454, 3.817], [2.977, 6.633, 7.621], [3.486, 7.391, 3.947], [2.424, 3.783, 9.066], [8.615, 5.761, 8.999], [8.513, 10.393, 10.361], [3.755, 8.67, 9.609], [7.736, 5.12, 6.304], [5.382, 2.368, 7.818], [4.115, 5.058, 2.896], [0.636, 2.849, 0.477], [8.431, 0.778, 3.857], [9.216, 5.951, 1.38], [5.914, 0.781, 10.243], [0.751, 0.171, 10.105], [2.765, 3.012, 3.419], [8.5, 6.475, 3.815], [10.309, 0.303, 1.921], [8.503, 2.215, 1.543], [8.588, 7.286, 6.755], [6.282, 1.029, 5.722], [8.688, 1.922, 6.342], [10.075, 8.321, 2.558], [0.154, 6.244, 7.225], [2.43, 4.535, 1.195], [6.241, 1.15, 2.438], [6.731, 8.253, 10.238], [5.653, 7.052, 6.597], [4.183, 10.213, 1.405], [3.657, 9.062, 6.168], [1.9, 9.68, 4.076], [0.57, 1.64, 4.302], [7.373, 3.3, 3.667], [9.767, 4.065, 7.358], [0.878, 9.204, 7.715], [3.319, 0.968, 8.414], [7.116, 8.813, 5.169], [0.633, 5.907, 3.281], [2.039, 4.322, 5.767], [1.527, 7.574, 5.444], [7.982, 10.055, 7.678]], "Si": [[1.529, 4.096, 10.38], [4.603, 6.627, 2.936], [9.831, 2.47, 7.36], [9.785, 6.677, 2.809], [3.719, 8.767, 0.802], [5.848, 6.867, 0.264], [5.119, 1.129, 1.252], [9.007, 5.598, 7.383], [9.65, 6.202, 10.204], [7.627, 1.875, 2.89], [3.496, 3.704, 2.096], [2.759, 8.562, 4.929]], "Ta": [[4.672, 0.847, 7.112], [0.421, 9.021, 0.791], [7.081, 6.944, 5.418], [0.057, 8.116, 6.588], [7.888, 0.022, 5.822], [4.346, 7.718, 7.975], [9.787, 1.473, 0.302], [7.004, 9.892, 9.399], [2.042, 2.557, 5.126], [0.073, 10.334, 3.816]]}}, "run_times": ["a learned potential's quench at 7 K/ps in LAMMPS, 4 melts to a run, 4 runs (401 to 404 atoms): 2,762 to 2,803 s each on 4 vCPUs (AMD EPYC).", "a learned potential's quench of 6 small cells in LAMMPS (81 atoms): 350 s on 4 vCPUs (AMD EPYC).", "r²SCAN relaxation, 6 runs (77 to 82 atoms): 67 to 147 s each on 16 vCPUs (AMD EPYC, Intel Xeon).", "r²SCAN single point, 6 runs (77 to 82 atoms): 8 to 13 s each on 16 vCPUs (Intel Xeon).", "HSE06 single point, 6 runs (77 to 82 atoms): 22 to 29 s each on 16 vCPUs (Intel Xeon)."]}